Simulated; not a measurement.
{"material": "amorphous Si₇₆Y₂₄ oxide", "family": "silicate, aluminate and oxynitride glasses", "design": {"Al": 0, "Mg": 0, "Sr": 0, "La": 0, "Y": 24, "Sc": 0, "Ta": 0, "Ti": 0, "nitrogen": 0}, "nominal_atomic_percent": {"Si": 26.39, "Y": 8.33, "O": 65.28}, "method": "One small cell of this glass, which a learned potential quenched from the melt. r²SCAN in the DFT code relaxed the atoms without spin, in a cell whose volume the potential had set, and HSE06 was run on the result. A gap lies between a cell's highest filled and lowest empty levels at Γ, so tail and defect states count. The formation energy is from the elements' crystals and O₂ and N₂ molecules, with no correction. The quench is many orders of magnitude faster than any real melt's, and the glass has no hydrogen or pores, so a deposited film may be denser or lighter. This composition may crystallise or unmix when it is really melted.", "check_against_measurements": "None of these values has been checked against measurements.", "atoms_in_the_cell": {"O": 51, "Si": 21, "Y": 6}, "shows_crystalline_order": false, "formation_energy_ev_per_atom": -3.066, "r2scan_gap_ev": 4.476, "hse06_gap_ev": 5.587, "relaxation": {"converged": true, "steps": 7, "energy_change_ev": -0.135, "largest_force_left_ev_per_angstrom": 0.034}, "structure_from_the_learned_potential": {"cubic_cell_side_angstrom": 10.444, "positions_angstrom": {"O": [[7.259, 5.949, 4.233], [8.819, 1.741, 5.752], [6.239, 0.063, 9.281], [5.258, 7.815, 4.427], [7.207, 9.703, 5.213], [2.659, 1.102, 8.246], [9.687, 7.62, 0.881], [1.325, 4.617, 4.991], [9.294, 1.059, 8.245], [8.918, 4.637, 1.326], [7.234, 3.81, 5.771], [4.231, 8.207, 0.874], [3.097, 9.74, 2.685], [9.635, 9.69, 6.363], [1.175, 0.491, 3.955], [3.79, 5.214, 5.873], [7.96, 2.315, 2.409], [9.159, 4.043, 3.955], [3.589, 0.208, 5.871], [1.618, 6.515, 1.621], [6.784, 7.637, 2.206], [1.59, 8.975, 0.63], [6.378, 1.733, 7.147], [3.531, 4.704, 1.099], [5.419, 7.25, 7.639], [5.376, 3.128, 2.303], [2.14, 2.052, 0.235], [5.051, 5.669, 2.955], [0.866, 1.231, 6.464], [6.357, 1.793, 4.462], [9.194, 3.656, 8.09], [9.166, 5.437, 6.167], [4.702, 2.188, 9.338], [0.186, 2.821, 2.213], [7.893, 8.029, 7.163], [1.767, 6.948, 6.976], [9.158, 7.768, 4.839], [0.705, 8.444, 2.992], [2.252, 8.459, 4.888], [9.936, 2.333, 10.305], [1.877, 4.418, 7.609], [7.696, 5.828, 8.433], [10.331, 5.97, 8.483], [6.147, 5.09, 0.615], [1.1, 4.375, 0.266], [2.745, 2.663, 5.87], [7.025, 7.899, 9.698], [7.369, 2.422, 9.479], [5.974, 0.464, 2.366], [2.376, 6.212, 9.519], [3.688, 0.108, 0.155]], "Si": [[1.494, 5.911, 8.189], [9.066, 5.232, 7.813], [0.793, 2.859, 0.618], [5.065, 4.653, 1.675], [2.573, 1.183, 6.628], [3.303, 1.417, 9.703], [8.372, 8.777, 5.796], [9.754, 0.767, 6.752], [2.247, 5.48, 0.536], [7.196, 2.193, 5.833], [6.904, 7.313, 8.196], [1.794, 9.488, 3.701], [2.518, 4.297, 6.089], [8.921, 2.403, 9.074], [6.096, 6.82, 3.429], [6.147, 1.566, 8.799], [6.405, 1.973, 2.772], [8.15, 4.876, 4.996], [9.065, 3.505, 2.366], [3.113, 9.311, 1.067], [0.684, 7.865, 1.444]], "Y": [[6.036, 9.31, 0.596], [5.263, 10.069, 4.428], [0.59, 6.904, 4.978], [7.895, 6.377, 0.634], [0.655, 2.487, 4.472], [3.9, 7.303, 6.171]]}}, "structure_relaxed_by_dft": {"cubic_cell_side_angstrom": 10.444, "positions_angstrom": {"O": [[7.244, 5.944, 4.212], [8.816, 1.725, 5.764], [6.222, 0.092, 9.269], [5.254, 7.816, 4.408], [7.187, 9.684, 5.232], [2.647, 1.133, 8.268], [9.739, 7.579, 0.868], [1.309, 4.584, 4.998], [9.241, 1.043, 8.265], [8.934, 4.636, 1.341], [7.215, 3.81, 5.752], [4.271, 8.25, 0.859], [3.122, 9.732, 2.682], [9.61, 9.679, 6.376], [1.221, 0.513, 3.961], [3.788, 5.171, 5.84], [7.935, 2.321, 2.424], [9.152, 4.04, 3.953], [3.585, 0.199, 5.916], [1.709, 6.579, 1.63], [6.791, 7.613, 2.182], [1.622, 8.995, 0.611], [6.404, 1.759, 7.173], [3.555, 4.7, 1.051], [5.417, 7.206, 7.627], [5.359, 3.124, 2.319], [2.146, 2.107, 0.243], [5.022, 5.675, 2.945], [0.839, 1.209, 6.493], [6.343, 1.777, 4.484], [9.189, 3.64, 8.077], [9.151, 5.43, 6.15], [4.693, 2.234, 9.337], [0.172, 2.796, 2.226], [7.888, 7.967, 7.126], [1.771, 6.913, 6.95], [9.173, 7.769, 4.824], [0.707, 8.496, 2.972], [2.27, 8.461, 4.868], [9.945, 2.357, 10.299], [1.897, 4.409, 7.611], [7.69, 5.797, 8.44], [10.322, 5.951, 8.46], [6.19, 5.056, 0.653], [1.08, 4.426, 0.336], [2.699, 2.642, 5.864], [7.022, 7.885, 9.681], [7.366, 2.441, 9.526], [5.955, 0.47, 2.378], [2.342, 6.221, 9.511], [3.702, 0.153, 0.163]], "Si": [[1.484, 5.895, 8.174], [9.052, 5.222, 7.789], [0.792, 2.895, 0.634], [5.075, 4.652, 1.674], [2.559, 1.179, 6.651], [3.306, 1.451, 9.72], [8.366, 8.752, 5.796], [9.734, 0.745, 6.779], [2.268, 5.515, 0.541], [7.188, 2.2, 5.839], [6.896, 7.287, 8.19], [1.824, 9.5, 3.691], [2.509, 4.282, 6.086], [8.908, 2.404, 9.08], [6.074, 6.821, 3.399], [6.14, 1.595, 8.825], [6.382, 1.974, 2.795], [8.131, 4.883, 4.982], [9.051, 3.496, 2.368], [3.143, 9.336, 1.055], [0.715, 7.892, 1.428]], "Y": [[6.083, 9.318, 0.584], [5.259, 10.05, 4.418], [0.623, 6.933, 4.951], [7.908, 6.369, 0.61], [0.621, 2.474, 4.506], [3.916, 7.25, 6.169]]}}, "run_times": ["a learned potential's quench at 7 K/ps in LAMMPS, 4 melts to a run, 4 runs (398 to 403 atoms): 3,924 to 4,207 s each on 4 vCPUs (AMD EPYC).", "a learned potential's quench of 6 small cells in LAMMPS (78 atoms): 181 s on 4 vCPUs (Intel Xeon).", "r²SCAN relaxation, 6 runs (78 to 83 atoms): 26 to 150 s each on 16 vCPUs (AMD EPYC, Intel Xeon).", "r²SCAN single point, 6 runs (78 to 83 atoms): 6 to 22 s each on 16 vCPUs (Intel Xeon).", "HSE06 single point, 6 runs (78 to 83 atoms): 20 to 28 s each on 16 vCPUs (Intel Xeon)."]}